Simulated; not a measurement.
{"material": "Pn-3m SiC₂N₄(110) on P-43m Cu₃VSe₄(110)", "family": "junctions of semiconductors and insulators", "design": {"substrate": "Cu3VSe4", "film": "SiC2N4", "fit": 1}, "method": "One abrupt interface between two stoichiometric slabs in vacuum, at 0 K, with the film strained to the substrate. Indices are on the axes of each space group's standard setting. Each crystal was relaxed beforehand in r²SCAN+rVV10 in VASP. The learned potential PET-MAD ranked its faces and endings, and with D3 chose the arrangement, and but for magnetic metals and some other magnets set the film's thinning and inner displacements and each slab's far face, which DFT holds as they are. r²SCAN+rVV10 in our DFT code (PAW, 480 eV, dipole correction) relaxed up to 6 Å on each side of the interface, and the same atoms of each slab alone, for up to three pairs of endings. The values are those of the pair with the highest work of separation less the cost of its two cuts, which is the potential's less what the bare slabs gain in DFT. That pair's bare substrate is then looked up in a table, made once beforehand, of the slabs that this library's calculations relaxed for the same cut of that face. The lowest in the same cell and on the same k-mesh is taken, unless one on another mesh, or in a smaller cell that tiles this one, is clearly lower. Any with more paired anions is passed over. Here that gives none that is over 0.05 J/m² lower than the search's own. The bare film is the search's own, and may not be its lowest. The film is then joined to the relaxed bare substrate again, as it is wherever under 0.5 J/m² of work is left. On that build the new cell ends 0.39 J/m² below the first, so it's reported, and its positions from the learned potential are that placing's. The single points of both bare slabs are then that build's too, as are the bulk runs that line the slabs up. HSE06's edges are from an earlier build, and keep the places that they have there against the middle of r²SCAN+rVV10's gap. Band edges are those of the unstrained bulk crystals in HSE06, plus any spin–orbit shift, lined up by the atoms' potentials in each slab's middle, and followed to the interface along any field there. The spin–orbit shifts of Cu₃VSe₄ are from r²SCAN in VASP.", "check_against_measurements": {"summary": "The valence offsets were compared with published measurements on 103 pairs, whatever face was measured, and the conduction offsets on 40, many of them derived from measured gaps. They were 0.91 and 0.93 eV off (root mean square). Half of the valence offsets were within 0.38 eV, but 19 missed by over 1 eV, and the worst by 3.9 eV. Sorted afterwards, those with a face that is said to be made neutral by a partly filled plane, or with a warning of a field, did no better than predicting no change, and those with a gap of over 6 eV were about 1.2 eV off. The work and the dipole are unchecked. About a fifth of the library was added after this comparison: most of its magnets, ordered alloys and semimetals, every crystal of over 24 atoms, and those with Pr, Nd or a noble gas.", "properties": {"valence offset": {"bar": "missed, with a mean error in a change of 0.92 eV, against a bar of 0.35 and 1.76 for predicting no change", "least_change_taken_as_resolved": "0.95 eV"}, "conduction offset": {"bar": "missed, with a mean error in a change of 0.70 eV, against a bar of 0.35 and 1.42 for predicting no change", "least_change_taken_as_resolved": "0.95 eV"}}}, "warnings": ["Nothing tests how far the two crystals would react in time, or whether this interface could be grown. Other faces, endings or oxygen contents can give very different values."], "caution": "Some of these results are doubtful; see the notes after them.", "substrate": {"formula": "Cu3VSe4", "space_group": "P-43m", "lattice_lengths_A": [5.546, 5.546, 5.546], "face": "(110)", "cells_in_the_ending": 1, "outer_planes_before_relaxing": "CuSe, CuVSe₂ at 2.0 Å (the cut goes through a plane of Cu₂Se₂, and leaves it partly filled, with CuSe)", "on_the_relaxed_bare_face": "each element's outermost atom lies at a depth of 0.0 Å for Se, 0.3 Å for Cu and 1.9 Å for V", "hse06_gap_eV": 1.7, "r2scan_rvv10_gap_without_spin_orbit_coupling_eV": 0.99, "spin_orbit_coupling_included": true, "bare_ionisation_energy_eV": null, "bare_electron_affinity_eV": null}, "film": {"formula": "SiC2N4", "space_group": "Pn-3m", "lattice_lengths_A": [6.639, 6.639, 6.639], "face": "(110)", "cells_in_the_ending": 1, "outer_planes_before_relaxing": "N, C at 1.0 Å, N at 2.0 Å (the cut goes through a plane of N₂, and leaves it partly filled, with N)", "on_the_relaxed_bare_face": "each element's outermost atom lies at a depth of 0.0 Å for N, 0.0 Å for C and 1.3 Å for Si", "note": "The lattice lengths are the unstrained crystal's, and the bare levels the strained film's.", "hse06_gap_eV": 5.56, "r2scan_rvv10_gap_without_spin_orbit_coupling_eV": 4.79, "spin_orbit_coupling_included": false, "bare_ionisation_energy_eV": null, "bare_electron_affinity_eV": null}, "fit": "2 cells of SiC₂N₄(110) on 3 of Cu₃VSe₄(110), with [1-10] along [1-11], in 130.5 Å² and 256 atoms; the film is strained by +2.3% and +2.3% in the plane and −3.3% along its normal", "values": {"valence_offset_eV": null, "conduction_offset_eV": null, "work_of_separation_J_per_m2": null, "shortest_distance_across_A": 1.94, "interface_dipole_eV": null, "alignment": null}, "standard_errors": {}, "definitions": {"valence_offset_eV": "The film's valence edge less the substrate's.", "conduction_offset_eV": "The film's conduction edge less the substrate's.", "work_of_separation_J_per_m2": "The energy to part the interface into two relaxed slabs, with the film still strained.", "shortest_distance_across_A": "The shortest distance between an atom of the substrate and one of the film.", "interface_dipole_eV": "How far joining raises the film's levels against the substrate's, from where a common vacuum level puts them."}, "search": ["Cu₃VSe₄ ends, before relaxing and in one cell of its face, in CuSe, CuVSe₂ at 2.0 Å (the cut goes through a plane of Cu₂Se₂, and leaves it partly filled, with CuSe)", "SiC₂N₄ ends, before relaxing and in one cell of its face, in N, C at 1.0 Å, N at 2.0 Å (the cut goes through a plane of N₂, and leaves it partly filled, with N)"], "other_endings": [], "bonding": "shortest distance across 1.94 Å (N–Cu, the film's atom first); contacts within 1.17 times their covalent radii and 0.7 Å of both atoms' shortest: N–Cu 1.5 per nm² at 1.94–1.99 Å", "structure": {"cell_A": [[5.546, 7.844, 0.0], [-11.093, 7.844, 0.0], [0.0, 0.0, 56.0]], "symbols": "Cu Se Cu V Se Se Se Cu Cu Se Cu V Se Se Se Cu Cu Se Cu V Se Se Se Cu Cu Se Cu V Se Se Se Cu Cu Se Cu V Se Se Se Cu Cu Se Cu V Se Se Se Cu Cu Se Cu V Se Se Se Cu Cu Se Cu V Se Se Se Cu Cu Se Cu V Se Se Se Cu Cu Se Cu V Se Se Se Cu Cu Se Cu V Se Se Se Cu Cu Se Cu V Se Se Se Cu Cu Se Cu V Se Se Se Cu Cu Se Cu V Se Se Se Cu Cu Se Cu V Se Se Se Cu Cu Se Cu V Se Se Se Cu Cu Se Cu V Se Se Se Cu Cu Se Cu V Se Se Se Cu N C N Si Si C C N N N N N N C C N N Si Si C C N N N N N N C C N N Si Si C C N N N N N N C C N N Si Si C C N N N N N C N N C N Si Si C C N N N N N N C C N N Si Si C C N N N N N N C C N N Si Si C C N N N N N N C C N N Si Si C C N N N N N C N", "substrate_atoms": 144, "positions_from_the_learned_potential_A": [[-2.46, 9.85, 7.55], [-1.44, 7.86, 7.08], [-5.55, 7.84, 8.99], [-2.79, 7.82, 9.02], [-4.17, 9.82, 9.07], [-4.08, 13.8, 8.94], [-1.42, 7.82, 10.93], [-2.81, 13.72, 10.96], [-2.75, 9.8, 10.99], [-1.42, 11.77, 11.02], [-5.55, 11.77, 12.94], [-2.77, 11.77, 12.94], [-4.13, 13.69, 12.94], [-4.13, 9.85, 12.94], [-1.42, 11.77, 14.86], [-2.77, 9.8, 14.9], [-2.77, 13.73, 14.9], [-1.42, 7.84, 14.94], [-5.55, 7.84, 16.86], [-2.77, 7.84, 16.86], [-4.13, 9.76, 16.86], [-4.13, 13.77, 16.86], [-1.42, 7.84, 18.78], [-2.77, 13.73, 18.82], [-2.77, 9.8, 18.82], [-1.42, 11.77, 18.86], [-5.55, 11.77, 20.78], [-2.77, 11.77, 20.78], [-4.13, 13.69, 20.78], [-4.13, 9.85, 20.78], [-1.42, 11.77, 22.7], [-2.77, 9.8, 22.74], [-2.77, 13.73, 22.74], [-1.42, 7.84, 22.78], [-5.55, 7.84, 24.7], [-2.77, 7.84, 24.7], [-4.13, 9.76, 24.7], [-4.13, 13.77, 24.7], [-1.4, 7.86, 26.66], [-2.73, 13.68, 26.63], [-2.86, 9.77, 26.71], [-1.43, 11.68, 26.67], [-5.53, 11.79, 28.66], [-2.76, 11.73, 28.61], [-4.12, 13.74, 28.57], [-4.1, 9.87, 28.73], [-1.39, 11.71, 30.51], [-8.06, 5.82, 30.2], [-8.0, 9.85, 7.55], [-6.98, 7.86, 7.08], [5.54, 7.84, 8.99], [-8.33, 7.82, 9.02], [1.38, 1.98, 9.07], [1.46, 5.95, 8.94], [-6.97, 7.82, 10.93], [2.73, 5.87, 10.96], [-8.3, 9.8, 10.99], [-6.96, 11.77, 11.02], [-0.0, 3.92, 12.94], [2.77, 3.92, 12.94], [1.42, 5.84, 12.94], [-9.68, 9.85, 12.94], [-6.96, 11.77, 14.86], [-8.32, 9.8, 14.9], [2.77, 5.88, 14.9], [-6.96, 7.84, 14.94], [0.0, 0.0, 16.86], [-8.32, 7.84, 16.86], [-9.68, 9.76, 16.86], [1.42, 5.92, 16.86], [-6.96, 7.84, 18.78], [2.77, 5.88, 18.82], [-8.32, 9.8, 18.82], [-6.96, 11.77, 18.86], [-0.0, 3.92, 20.78], [2.77, 3.92, 20.78], [1.42, 5.84, 20.78], [-9.68, 9.85, 20.78], [-6.96, 11.77, 22.7], [-8.32, 9.8, 22.74], [2.77, 5.88, 22.74], [-6.96, 7.84, 22.78], [0.0, 0.0, 24.7], [-8.32, 7.84, 24.7], [-9.68, 9.76, 24.7], [1.42, 5.92, 24.7], [-6.96, 7.83, 26.62], [2.87, 5.85, 26.58], [-8.34, 9.8, 26.69], [-6.91, 11.72, 26.7], [0.03, 3.85, 28.53], [-8.3, 11.77, 28.6], [1.45, 5.95, 28.48], [-9.59, 9.88, 28.71], [-6.98, 11.81, 30.55], [2.93, 5.88, 30.22], [-2.46, 2.01, 7.55], [4.11, 7.86, 7.08], [-0.0, 7.84, 8.99], [2.76, 7.82, 9.02], [1.38, 9.82, 9.07], [-4.08, 5.95, 8.94], [4.13, 7.82, 10.93], [-2.81, 5.87, 10.96], [-2.75, 1.95, 10.99], [-1.42, 3.93, 11.02], [-5.55, 3.92, 12.94], [-2.77, 3.92, 12.94], [-4.13, 5.84, 12.94], [1.42, 9.85, 12.94], [-1.42, 3.92, 14.86], [-2.77, 1.96, 14.9], [-2.77, 5.88, 14.9], [4.13, 7.84, 14.94], [-0.0, 7.84, 16.86], [2.77, 7.84, 16.86], [1.42, 9.76, 16.86], [-4.13, 5.92, 16.86], [4.13, 7.84, 18.78], [-2.77, 5.88, 18.82], [-2.77, 1.96, 18.82], [-1.42, 3.92, 18.86], [-5.55, 3.92, 20.78], [-2.77, 3.92, 20.78], [-4.13, 5.84, 20.78], [1.42, 9.85, 20.78], [-1.42, 3.92, 22.7], [-2.77, 1.96, 22.74], [-2.77, 5.88, 22.74], [4.13, 7.84, 22.78], [-0.0, 7.84, 24.7], [2.77, 7.84, 24.7], [1.42, 9.76, 24.7], [-4.13, 5.92, 24.7], [4.14, 7.86, 26.61], [-2.81, 5.86, 26.63], [2.7, 9.78, 26.74], [-1.44, 3.88, 26.59], [0.02, 11.67, 28.58], [-2.8, 4.05, 28.57], [-4.27, 5.83, 28.5], [1.59, 9.89, 28.84], [-1.43, 4.56, 30.32], [-1.02, 6.09, 28.38], [0.31, 5.51, 48.92], [-0.09, 5.62, 47.81], [-0.5, 5.67, 46.62], [-1.44, 6.42, 45.54], [4.65, 7.96, 45.28], [-6.67, 13.2, 45.78], [-9.78, 9.54, 45.59], [-6.23, 14.36, 46.0], [-7.0, 12.09, 45.62], [0.12, 1.38, 45.47], [-8.68, 9.96, 45.66], [3.26, 8.23, 44.45], [-1.09, 6.02, 43.93], [2.8, 9.0, 43.62], [-0.15, 5.5, 43.38], [2.32, 9.71, 42.8], [0.78, 5.02, 42.78], [1.48, 10.34, 41.48], [1.63, 4.36, 41.48], [-9.53, 9.31, 41.51], [-6.77, 13.23, 41.49], [1.73, 2.66, 41.51], [-9.71, 8.12, 41.5], [3.24, 4.88, 41.5], [-5.68, 13.76, 41.48], [0.81, 5.0, 40.15], [2.34, 9.71, 40.17], [0.18, 5.41, 39.21], [2.95, 9.34, 39.21], [-0.45, 5.78, 38.26], [3.55, 8.94, 38.24], [-1.29, 6.42, 36.94], [4.4, 8.28, 36.94], [-6.76, 13.23, 36.97], [-9.54, 9.31, 36.95], [4.5, 6.58, 36.97], [-6.93, 12.04, 36.96], [0.46, 0.96, 36.96], [-8.45, 9.84, 36.94], [3.63, 8.78, 35.52], [-0.51, 5.91, 35.53], [2.52, 8.97, 35.09], [0.6, 5.74, 35.09], [1.41, 9.17, 34.65], [1.72, 5.57, 34.66], [0.57, 9.51, 33.22], [2.54, 5.23, 33.21], [-9.02, 10.34, 33.17], [-5.97, 14.08, 33.12], [2.32, 3.62, 32.79], [-9.31, 9.23, 33.53], [-6.91, 13.4, 33.45], [-5.02, 14.73, 32.77], [1.15, 8.51, 31.96], [1.54, 7.36, 32.0], [1.92, 6.21, 31.96], [-5.24, 9.43, 48.92], [-5.64, 9.54, 47.81], [-6.04, 9.59, 46.62], [-6.99, 10.34, 45.54], [-0.89, 11.88, 45.28], [-1.12, 9.28, 45.78], [-4.23, 5.62, 45.59], [-0.68, 10.44, 46.0], [-1.45, 8.17, 45.62], [-5.42, 5.3, 45.47], [-3.13, 6.04, 45.66], [-2.29, 12.15, 44.45], [-6.64, 9.94, 43.93], [-2.75, 12.93, 43.62], [-5.69, 9.42, 43.38], [-3.23, 13.63, 42.8], [-4.77, 8.94, 42.78], [-4.06, 14.26, 41.48], [-3.91, 8.28, 41.48], [-3.99, 5.39, 41.51], [-1.22, 9.31, 41.49], [-3.82, 6.58, 41.51], [-4.16, 4.2, 41.5], [-2.31, 8.8, 41.5], [-0.13, 9.84, 41.48], [-4.74, 8.92, 40.15], [-3.21, 13.63, 40.17], [-5.37, 9.33, 39.21], [-2.6, 13.26, 39.21], [-6.0, 9.71, 38.26], [-2.0, 12.86, 38.24], [-6.84, 10.34, 36.94], [-1.14, 12.21, 36.94], [-1.21, 9.31, 36.97], [-3.99, 5.39, 36.95], [-1.04, 10.51, 36.97], [-1.39, 8.12, 36.96], [-5.08, 4.88, 36.96], [-2.9, 5.91, 36.94], [-1.91, 12.72, 35.52], [-6.06, 9.82, 35.53], [-8.0, 5.86, 35.08], [-5.55, 8.82, 35.09], [-8.54, 6.85, 34.65], [-5.03, 7.82, 34.64], [-9.11, 7.58, 33.23], [-4.41, 7.15, 33.21], [-4.45, 4.39, 33.14], [-2.02, 8.55, 33.14], [-4.13, 5.51, 33.48], [0.81, 11.12, 32.78], [-2.99, 7.93, 32.78], [-1.07, 9.22, 33.48], [-7.97, 7.35, 31.97], [-6.76, 7.35, 32.0], [-5.55, 7.35, 31.95]], "relaxed_positions_A": [[-2.46, 9.85, 7.55], [-1.44, 7.86, 7.08], [-5.55, 7.84, 8.99], [-2.79, 7.82, 9.02], [-4.17, 9.82, 9.07], [-4.08, 13.8, 8.94], [-1.42, 7.82, 10.93], [-2.81, 13.72, 10.96], [-2.75, 9.8, 10.99], [-1.42, 11.77, 11.02], [-5.55, 11.77, 12.94], [-2.77, 11.77, 12.94], [-4.13, 13.69, 12.94], [-4.13, 9.85, 12.94], [-1.42, 11.77, 14.86], [-2.77, 9.8, 14.9], [-2.77, 13.73, 14.9], [-1.42, 7.84, 14.94], [-5.55, 7.84, 16.86], [-2.77, 7.84, 16.86], [-4.13, 9.76, 16.86], [-4.13, 13.77, 16.86], [-1.42, 7.84, 18.78], [-2.77, 13.73, 18.82], [-2.77, 9.8, 18.82], [-1.42, 11.77, 18.86], [-5.55, 11.77, 20.78], [-2.77, 11.77, 20.78], [-4.13, 13.69, 20.78], [-4.13, 9.85, 20.78], [-1.42, 11.77, 22.7], [-2.77, 9.8, 22.74], [-2.77, 13.73, 22.74], [-1.42, 7.84, 22.78], [-5.55, 7.84, 24.7], [-2.77, 7.84, 24.7], [-4.13, 9.76, 24.7], [-4.13, 13.77, 24.7], [-1.39, 7.85, 26.66], [-2.74, 13.68, 26.64], [-2.84, 9.77, 26.7], [-1.42, 11.69, 26.69], [-5.52, 11.72, 28.54], [-2.78, 11.72, 28.61], [-4.14, 13.68, 28.58], [-4.09, 9.83, 28.7], [-1.47, 11.68, 30.52], [-8.24, 5.78, 30.37], [-8.0, 9.85, 7.55], [-6.98, 7.86, 7.08], [5.54, 7.84, 8.99], [-8.33, 7.82, 9.02], [1.38, 1.98, 9.07], [1.46, 5.95, 8.94], [-6.97, 7.82, 10.93], [2.73, 5.87, 10.96], [-8.3, 9.8, 10.99], [-6.96, 11.77, 11.02], [0.0, 3.92, 12.94], [2.77, 3.92, 12.94], [1.42, 5.84, 12.94], [-9.68, 9.85, 12.94], [-6.96, 11.77, 14.86], [-8.32, 9.8, 14.9], [2.77, 5.88, 14.9], [-6.96, 7.84, 14.94], [0.0, 0.0, 16.86], [-8.32, 7.84, 16.86], [-9.68, 9.76, 16.86], [1.42, 5.92, 16.86], [-6.96, 7.84, 18.78], [2.77, 5.88, 18.82], [-8.32, 9.8, 18.82], [-6.96, 11.77, 18.86], [0.0, 3.92, 20.78], [2.77, 3.92, 20.78], [1.42, 5.84, 20.78], [-9.68, 9.85, 20.78], [-6.96, 11.77, 22.7], [-8.32, 9.8, 22.74], [2.77, 5.88, 22.74], [-6.96, 7.84, 22.78], [0.0, 0.0, 24.7], [-8.32, 7.84, 24.7], [-9.68, 9.76, 24.7], [1.42, 5.92, 24.7], [-6.96, 7.81, 26.62], [2.9, 5.83, 26.56], [-8.32, 9.76, 26.65], [-6.91, 11.69, 26.6], [0.03, 3.8, 28.52], [-8.28, 11.7, 28.51], [1.48, 5.87, 28.46], [-9.6, 9.82, 28.65], [-6.96, 11.62, 30.42], [2.66, 5.54, 30.4], [-2.46, 2.01, 7.55], [4.11, 7.86, 7.08], [-0.0, 7.84, 8.99], [2.76, 7.82, 9.02], [1.38, 9.82, 9.07], [-4.08, 5.95, 8.94], [4.13, 7.82, 10.93], [-2.81, 5.87, 10.96], [-2.75, 1.95, 10.99], [-1.42, 3.93, 11.02], [-5.55, 3.92, 12.94], [-2.77, 3.92, 12.94], [-4.13, 5.84, 12.94], [1.42, 9.85, 12.94], [-1.42, 3.92, 14.86], [-2.77, 1.96, 14.9], [-2.77, 5.88, 14.9], [4.13, 7.84, 14.94], [0.0, 7.84, 16.86], [2.77, 7.84, 16.86], [1.42, 9.76, 16.86], [-4.13, 5.92, 16.86], [4.13, 7.84, 18.78], [-2.77, 5.88, 18.82], [-2.77, 1.96, 18.82], [-1.42, 3.92, 18.86], [-5.55, 3.92, 20.78], [-2.77, 3.92, 20.78], [-4.13, 5.84, 20.78], [1.42, 9.85, 20.78], [-1.42, 3.92, 22.7], [-2.77, 1.96, 22.74], [-2.77, 5.88, 22.74], [4.13, 7.84, 22.78], [0.0, 7.84, 24.7], [2.77, 7.84, 24.7], [1.42, 9.76, 24.7], [-4.13, 5.92, 24.7], [4.14, 7.86, 26.62], [-2.84, 5.88, 26.66], [2.69, 9.78, 26.75], [-1.47, 3.89, 26.61], [0.01, 11.68, 28.62], [-2.8, 4.04, 28.61], [-4.26, 5.84, 28.56], [1.58, 9.9, 28.85], [-1.39, 4.54, 30.35], [-0.97, 6.04, 28.33], [0.26, 5.53, 48.93], [-0.14, 5.64, 47.83], [-0.55, 5.69, 46.63], [-1.5, 6.45, 45.55], [4.6, 7.99, 45.29], [-6.72, 13.23, 45.8], [-9.83, 9.57, 45.61], [-6.28, 14.39, 46.01], [-7.05, 12.11, 45.64], [0.07, 1.4, 45.48], [-8.73, 9.99, 45.68], [3.21, 8.25, 44.46], [-1.14, 6.05, 43.95], [2.75, 9.03, 43.63], [-0.2, 5.52, 43.39], [2.27, 9.73, 42.82], [0.72, 5.05, 42.8], [1.43, 10.37, 41.5], [1.58, 4.39, 41.5], [-9.58, 9.34, 41.52], [-6.82, 13.26, 41.51], [1.68, 2.69, 41.52], [-9.76, 8.14, 41.51], [3.19, 4.9, 41.51], [-5.73, 13.78, 41.49], [0.76, 5.02, 40.17], [2.29, 9.74, 40.19], [0.13, 5.44, 39.22], [2.9, 9.36, 39.22], [-0.51, 5.81, 38.28], [3.5, 8.97, 38.26], [-1.34, 6.45, 36.96], [4.35, 8.31, 36.96], [-6.81, 13.26, 36.98], [-9.59, 9.34, 36.97], [4.45, 6.61, 36.98], [-6.98, 12.07, 36.97], [0.41, 0.98, 36.97], [-8.5, 9.86, 36.95], [3.58, 8.81, 35.54], [-0.55, 5.94, 35.55], [2.45, 9.04, 35.15], [0.6, 5.86, 35.18], [1.33, 9.27, 34.77], [1.75, 5.8, 34.8], [0.55, 9.63, 33.3], [2.59, 5.27, 33.43], [-9.08, 10.34, 33.2], [-5.93, 13.98, 33.18], [2.18, 3.68, 33.13], [-9.31, 9.16, 33.28], [-6.85, 13.35, 33.65], [-4.99, 14.57, 32.7], [1.12, 8.5, 32.15], [1.59, 7.4, 32.15], [2.08, 6.27, 32.1], [-5.29, 9.46, 48.93], [-5.69, 9.56, 47.83], [-6.09, 9.62, 46.63], [-7.04, 10.37, 45.55], [-0.95, 11.91, 45.29], [-1.17, 9.3, 45.8], [-4.28, 5.65, 45.61], [-0.73, 10.46, 46.01], [-1.5, 8.19, 45.64], [-5.47, 5.32, 45.48], [-3.19, 6.07, 45.68], [-2.34, 12.18, 44.46], [-6.69, 9.97, 43.95], [-2.8, 12.95, 43.63], [-5.75, 9.44, 43.39], [-3.28, 13.66, 42.82], [-4.82, 8.97, 42.8], [-4.12, 14.29, 41.5], [-3.97, 8.31, 41.5], [-4.04, 5.42, 41.52], [-1.27, 9.34, 41.51], [-3.87, 6.61, 41.52], [-4.21, 4.22, 41.51], [-2.36, 8.83, 41.51], [-0.18, 9.86, 41.49], [-4.79, 8.95, 40.17], [-3.26, 13.66, 40.19], [-5.42, 9.36, 39.22], [-2.65, 13.28, 39.22], [-6.05, 9.73, 38.28], [-2.05, 12.89, 38.26], [-6.89, 10.37, 36.96], [-1.19, 12.23, 36.96], [-1.26, 9.34, 36.98], [-4.04, 5.42, 36.97], [-1.09, 10.53, 36.98], [-1.44, 8.15, 36.97], [-5.13, 4.9, 36.97], [-2.96, 5.94, 36.95], [-1.95, 12.74, 35.53], [-6.11, 9.83, 35.56], [-7.96, 5.88, 35.0], [-5.53, 8.88, 35.09], [-8.43, 6.86, 34.48], [-4.95, 7.92, 34.64], [-9.1, 7.51, 33.06], [-4.38, 7.3, 33.16], [-4.38, 4.5, 33.07], [-2.03, 8.75, 33.1], [-4.13, 5.66, 33.31], [0.97, 11.18, 32.83], [-2.98, 8.11, 32.71], [-1.11, 9.42, 33.49], [-7.99, 7.2, 31.75], [-6.77, 7.41, 31.88], [-5.6, 7.63, 31.98]], "largest_force_eV_per_A": 0.052}, "notes_on_the_results": {"warnings": ["Cu₃VSe₄'s bare levels, and so the dipole, are those of its partly filled plane, and may be far from a real surface's. So may the line-up, where the crystals hardly bond.", "The slab of SiC₂N₄ carries a field. The values are less sure for that.", "Alone, the slab of SiC₂N₄ has states deep in its gap, as a face that isn't fully reconstructed does. Its bare levels, the dipole and the work may therefore be far from a real surface's, and so may the line-up where the crystals hardly bond.", "The joined cell has rearranged, moving an atom of Cu in Cu₃VSe₄ by 2.9 Å and an atom of N in SiC₂N₄ by 3.8 Å, and another search could end elsewhere.", "Alone, the slab of Cu₃VSe₄ has rearranged, moving an atom of Cu by 2.8 Å, much as in the joined cell. Its bare levels are that slab's, and the work is measured against it.", "Alone, the slab of SiC₂N₄ has rearranged, moving an atom of N by 3.7 Å, much as in the joined cell. Its bare levels are that slab's, and the work is measured against it.", "In the joined cell, through much of the slab of SiC₂N₄, some distances between neighbours have changed by about 0.5 Å beyond any strain, so it may no longer have the structure that is named.", "The comparison with measurements had each search's own bare slabs and joined cell, so it doesn't test a work that is found this way."], "why_null": "Values of bare_ionisation_energy_eV, bare_electron_affinity_eV, valence_offset_eV, conduction_offset_eV, work_of_separation_J_per_m2, interface_dipole_eV and alignment that aren't known to be sound are left out."}, "run_times": ["structure search with the learned potential PET-MAD and D3 (256 atoms): 843 s on 16 vCPUs (AMD EPYC).", "r²SCAN+rVV10 potentials and edges of a bulk crystal in our DFT code, 2 runs (8 to 14 atoms): 5 to 6 s each on 16 vCPUs (AMD EPYC, Intel Xeon).", "HSE06 band edges of a bulk crystal in our DFT code, 2 runs (8 to 14 atoms): 7 to 11 s each on 16 vCPUs (AMD EPYC, Intel Xeon).", "r²SCAN+rVV10 relaxation of a slab in our DFT code, 5 runs (112 to 256 atoms): 189 to 4,291 s each on 16 vCPUs (Intel Xeon).", "r²SCAN+rVV10 single point of a slab in our DFT code, 3 runs (112 to 256 atoms): 38 to 1,110 s each on 16 vCPUs (Intel Xeon).", "r²SCAN+rVV10 single point of a slab in our DFT code, 3 runs (144 to 256 atoms): 163 to 1,229 s each on 16 vCPUs (Intel Xeon).", "r²SCAN+rVV10 single point of a slab in our DFT code (112 atoms): 127 s on 8 vCPUs (Intel Xeon).", "potentials and band edges of a bulk crystal in our DFT code, in r²SCAN+rVV10, 2 runs (8 to 14 atoms): 5 to 9 s each on 16 vCPUs (AMD EPYC, Intel Xeon).", "search of a film's placings with the learned potential PET-MAD and D3 (256 atoms): 184 s on 16 vCPUs (AMD EPYC).", "r²SCAN+rVV10 relaxation of a slab in our DFT code (256 atoms): 1,117 s on 32 vCPUs (Intel Xeon).", "HSE06 band edges of Cu₃VSe₄, at listed points and over the zone, in our DFT code (8 atoms): 19 s on 16 vCPUs (AMD EPYC).", "HSE06 band edges of SiC₂N₄, at listed points and over the zone, in our DFT code (14 atoms): 13 s on 16 vCPUs (AMD EPYC)."]}